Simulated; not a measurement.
{"property": "segregation of a dopant, solute or vacancy to a planar fault", "host": "NiAl", "host_structure": "B2", "fault": "antiphase boundary on (1 1 0), with a shift of 1/2[1 -1 1]", "guest": "Pd on a site of Al", "series": ["Guests on sites of Al at the antiphase boundary on (1 1 0), with a shift of 1/2[1 -1 1] in B2 NiAl"], "definition": "A segregation energy is that of the cell with the guest at a site, less that with it at the reference, 11.2 Å from the fault's middle. A negative one means that the fault binds the guest. As the clean fault relaxed, its two sides moved 0.8 Å sideways from the ideal structure's.", "method": "r²SCAN, with plane waves and PAW, in a fixed periodic cell of 144 sites, in which the faults lie 24 Å apart and the guest 8.1 Å from its images. The learned potential PET-MAD, which knows no charge, relaxed 15 starts, with the guest or its neighbours pushed off each site. r²SCAN relaxed every atom, from each ideal site, keeping each start's symmetry. The plane waves faded out smoothly about a cutoff of 480 eV, with Gaussian smearing of 0.2 eV, and energies are taken to zero width. It was relaxed on 3×3×1 k-points, and its energy is on 9×8×2. The DFT code's search for lower electronic states ran on each final structure, on the coarser mesh, and included magnetic ones. PBEsol and RPBE repeated the main sites as single points on r²SCAN's structures, at 360 and 360 eV. The structures were scaled by 0.999 for PBEsol and 1.018 for RPBE, which brings the pure host to that functional's own volume. There is no spin–orbit coupling, and no vibration or temperature. Neighbours are listed out to 3.03 Å, or to 1.22 times the nearest one's distance if that is more.", "known_errors": "These segregation energies haven't been checked against measurements. Wider or longer cells, or denser k-meshes, moved the energies of ten substitutional solutes in nonmagnetic elemental metals by 0.005 eV (5%) on average, and at most by 0.02. Larger cells weren't tried in compounds. A search with three times the starts and no symmetry changed one of 13 cases drawn at random, none of them an interstitial, by over 0.01 eV. That was Ni in TiN, by 0.06, which can leave its site in several directions. A metal's expansion is an estimate, corrected by the finer mesh's stress and a guessed stiffness, and can differ by 0.05 Å from its relaxed structure's.", "doubts": ["Some of these results are doubtful; see the notes after them."], "segregation_energy_on_the_site_nearest_the_fault's_middle_eV": {"r2SCAN": -0.29, "PBEsol": -0.238, "RPBE": -0.224}, "agreement": "The methods agree on the sign. They span 0.066, or 26% of their mean size.", "sites": [{"height_ang": -1.08, "segregation_energy_eV": {"r2SCAN": -0.29, "PBEsol": -0.238, "RPBE": -0.224}, "r2SCAN": {"without_the_guest": {"neighbours_ang": "2 Ni at 2.449, 2 Ni at 2.477, 2 Ni at 2.484, 1 Ni at 2.497, 2 Al at 2.736, 2 Al at 2.827, 2 Al at 2.864", "bader_charge_e": 1.84}, "neighbours_ang": "2 Al at 2.575, 1 Ni at 2.588, 2 Ni at 2.594, 2 Ni at 2.601, 2 Ni at 2.641, 1 Al at 2.752, 2 Al at 2.801, 1 Al at 2.853", "move_off_the_site_ang": 0.13, "bader_charge_e": -1.09, "segregation_on_the_coarser_mesh_eV": -0.22}}, {"height_ang": -3.05, "segregation_energy_eV": {"r2SCAN": 0.043, "PBEsol": 0.034, "RPBE": 0.046}, "r2SCAN": {"without_the_guest": {"neighbours_ang": "2 Ni at 2.468, 6 Ni at 2.481, 2 Al at 2.827, 3 Al at 2.863, 1 Al at 2.890", "bader_charge_e": 1.96}, "neighbours_ang": "2 Ni at 2.586, 4 Ni at 2.592, 2 Ni at 2.601, 2 Al at 2.722, 1 Al at 2.772, 2 Al at 2.801, 1 Al at 2.877", "move_off_the_site_ang": 0.03, "bader_charge_e": -0.85, "segregation_on_the_coarser_mesh_eV": 0.105}}, {"height_ang": -5.09, "segregation_energy_eV": {"r2SCAN": -0.022}, "r2SCAN": {"without_the_guest": {"neighbours_ang": "4 Ni at 2.478, 4 Ni at 2.482, 3 Al at 2.859, 2 Al at 2.864, 1 Al at 2.890", "bader_charge_e": 1.93}, "neighbours_ang": "2 Ni at 2.590, 6 Ni at 2.596, 1 Al at 2.751, 1 Al at 2.761, 1 Al at 2.786, 2 Al at 2.800, 1 Al at 2.859", "move_off_the_site_ang": 0.03, "bader_charge_e": -0.84, "segregation_on_the_coarser_mesh_eV": 0.012}}, {"height_ang": -9.14, "segregation_energy_eV": {"r2SCAN": 0.034}, "r2SCAN": {"without_the_guest": {"neighbours_ang": "8 Ni at 2.479, 5 Al at 2.864, 1 Al at 2.869", "bader_charge_e": 1.94}, "neighbours_ang": "3 Ni at 2.595, 5 Ni at 2.599, 1 Al at 2.773, 2 Al at 2.783, 2 Al at 2.795, 1 Al at 2.801", "move_off_the_site_ang": 0.0, "bader_charge_e": -0.84, "segregation_on_the_coarser_mesh_eV": 0.052}}, {"height_ang": -11.16, "role": "the reference", "stands_at_eV": 0.0, "r2SCAN": {"without_the_guest": {"neighbours_ang": "8 Ni at 2.481, 6 Al at 2.864", "bader_charge_e": 1.94}, "neighbours_ang": "4 Ni at 2.595, 4 Ni at 2.602, 2 Al at 2.781, 2 Al at 2.786, 2 Al at 2.797", "move_off_the_site_ang": 0.0, "bader_charge_e": -0.84}}], "relaxation_volume_at_the_reference_from_the_cell's_pressure_r2SCAN_ang3": 2.3, "clean_fault_r2SCAN": {"energy_mJ_per_m2": 550, "expansion_along_the_normal_ang": 0.09, "volume_for_each_site_ang3": 11.79}, "perfect_crystal_r2SCAN": {"space_group": "Pm-3m (221)", "unstrained_cell_to_which_the_indices_refer": {"a_ang": 2.864, "b_ang": 2.864, "c_ang": 2.864, "alpha": 90.0, "beta": 90.0, "gamma": 90.0}, "bulk_modulus_at_fixed_shape_and_sites_GPa": 176}, "structures_r2SCAN": {"about": "The atoms are those nearest the guest, in Å from it, with z along the fault's normal.", "cell_ang": [[0.0, 8.1, 0.0], [-8.592, 0.0, 0.0], [-1.432, -2.842, 24.389]], "at_a_height_of_-1.08_ang": ["Pd 0.000 0.000 0.000", "Al -1.403 -0.668 2.053", "Al 1.404 -0.668 2.052", "Ni 0.002 1.453 2.142", "Ni -1.549 -2.080 -0.031", "Ni 1.550 -2.081 -0.030", "Ni 1.475 2.141 -0.031", "Ni -1.475 2.142 -0.031", "Ni 1.462 0.064 -2.198", "Ni -1.462 0.064 -2.200", "Al 0.000 -1.918 -1.974", "Al 2.798 0.065 -0.129", "Al -2.797 0.065 -0.129", "Al 0.000 2.036 -1.998", "Ni 0.001 -2.690 2.058", "Ni -2.841 1.344 2.057", "Ni 2.843 1.344 2.058", "Al 0.000 -3.986 -0.093", "Al -2.865 -1.969 -2.077", "Al 2.865 -1.969 -2.077", "Al -2.866 2.087 -2.071", "Al 2.867 2.087 -2.072", "Ni 0.002 -0.676 4.083", "Al 0.001 0.089 -4.147", "Al -1.445 3.407 2.110", "Al 1.448 3.407 2.109", "Ni 2.897 -2.703 2.086", "Ni -2.894 -2.704 2.087", "Al -1.435 1.355 4.080", "Al 1.437 1.355 4.081"], "at_the_reference": ["Pd 0.000 0.000 0.000", "Ni 1.510 2.110 0.001", "Ni -1.511 -2.110 0.003", "Ni 1.511 -2.112 0.003", "Ni -1.511 2.112 0.001", "Ni 1.504 -0.004 2.122", "Ni -1.506 0.005 -2.122", "Ni -1.505 -0.004 2.124", "Ni 1.506 0.005 -2.123", "Al 0.000 -1.964 -1.967", "Al 0.000 1.967 1.967", "Al 0.000 -1.971 1.969", "Al 0.000 1.973 -1.969", "Al 2.797 0.000 0.001", "Al -2.797 0.001 0.001", "Al 0.000 -4.050 0.001", "Al 2.874 -2.027 -2.036", "Al 2.873 2.029 2.036", "Al -2.874 -2.027 -2.036", "Al 0.000 0.005 -4.065", "Al -2.874 2.028 2.036", "Al 2.874 -2.033 2.037", "Al -2.875 -2.032 2.037", "Al 2.875 2.035 -2.037", "Al -2.875 2.035 -2.037", "Al -0.001 0.004 4.070"]}, "notes_on_the_results": {"doubts": ["The two farthest sites differ by 0.034 eV, or 12% of the largest energy near the fault, so the reference is that uncertain."]}, "run_times": ["r²SCAN relaxation of the perfect crystal, in the DFT code (2 atoms): 16 s on 8 vCPUs (AMD EPYC).", "a search of a boundary's structures on the learned potential PET-MAD (24 atoms): 40 s on 16 vCPUs (AMD EPYC).", "r²SCAN relaxation of a fault, with single points of it and of the perfect crystal, in the DFT code (24 atoms): 543 s on 16 vCPUs (AMD EPYC).", "a search of a guest's sites and forms on the learned potential PET-MAD (144 atoms): 54 s on 16 vCPUs (AMD EPYC).", "r²SCAN runs of the wide cell without a guest, in the DFT code, 2 runs (144 atoms): 497 to 715 s each on 16 vCPUs (AMD EPYC, Intel Xeon).", "r²SCAN relaxation and single point of a guest at one site, in the DFT code, 5 runs (144 atoms): 857 to 1,640 s each on 32 vCPUs (AMD EPYC, Intel Xeon).", "PBEsol search for the perfect crystal's volume, in the DFT code (2 atoms): 5 s on 8 vCPUs (AMD EPYC).", "PBEsol single points on r²SCAN's structures, in the DFT code, 3 runs (144 atoms): 498 to 719 s each on 16 vCPUs (AMD EPYC).", "RPBE search for the perfect crystal's volume, in the DFT code (2 atoms): 7 s on 8 vCPUs (AMD EPYC).", "RPBE single points on r²SCAN's structures, in the DFT code, 3 runs (144 atoms): 734 to 751 s each on 16 vCPUs (AMD EPYC)."]}